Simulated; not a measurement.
{"material": "ZrO2 with Ge on 12.5% of the cation sites, as a (001) film at 0% biaxial strain", "wanted": "its polar phase's reversal", "method": "Plane-wave PAW r²SCAN+rVV10 relaxations, in a cell of 96 sites, from starts that the learned potential PET-MAD proposed.", "no_result": "No stress-free polar phase was found for this composition, so there was no plane from which to strain a film.", "run_times": ["one phase's search with PET-MAD, and its r²SCAN+rVV10 relaxations, 5 runs (96 atoms): 209 to 583 s each on 4 vCPUs (AMD EPYC).", "one phase's search with PET-MAD, and its r²SCAN+rVV10 relaxations, 5 runs (96 atoms): 208 to 517 s each on 8 vCPUs (AMD EPYC)."]}